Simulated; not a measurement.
{"formula": "Sr4PtTi3O12", "space_group": "P4/m", "property": "orbital make-up of the electronic states", "method": {"name": "r²SCAN, with Löwdin's projections of the states", "program": "our DFT code", "known_error": "In our tests on 61 crystals, our DFT code and VASP agreed within 0.05 eV on a centre and 1 point on a share nine times in ten, but another choice of orbitals often changes a share by 10 to 60% of itself, and typically moves a centre by 0.1 eV, or by 0.3 for an early metal's d and 0.7 for a metal's p."}, "notes": ["Our DFT code projects the states on free atoms' orbitals, made orthogonal by Löwdin's method, and our own script averages over energy, so counts and shares are approximate.", "A shell's centre is the mean energy of the middle 80% of its filled states, over all its element's atoms, and its marks are the means around their 10% and 90% points. Its count includes its share of the bonds, so a formally empty shell has one too.", "What a shell has below the lowest energy that is counted, as in the 2s bands of N, O and F, is left out, so its count can be short.", "Energies are from the valence-band top, and states are counted down to −12 eV. A shell may have gaps between its marks, so its centre is a mean and needn't be a level. Weight in a distant band can pull a mark far out, and the centre too.", "The shares of the highest filled and the lowest empty state are means over any states that are degenerate with them. Those within 0.3 eV can differ, since a flatter band nearby can outweigh that state.", "The rest of the states lies in shells that aren't named, such as most elements' outer s, or in no orbital, as between the atoms. Most metals' empty p shells aren't projected on, so their neighbours' counts and shares take in part of that weight.", "The empty d shell of Sr is projected on for the shares, and not for the counts.", "The d shell of Sr is wide enough to take in part of the neighbours' states, so its weight in the filled states can be too high.", "These states are calculated without spin–orbit coupling, which would split Pt 5d.", "The remaining notes are on the crystal's structure and ground state.", "In our tests on compounds of Rh, Ir, Pd, Pt or Au with oxygen or a halogen, the gap in r²SCAN was typically 30 to 50% narrower than HSE06's, which may itself be too wide."], "structure": {"cell": {"a": 5.524, "c": 7.861}, "sites": [["Sr", "4i", 0, 0.5, 0.2533], ["Pt", "1a", 0, 0, 0], ["Ti", "1b", 0, 0, 0.5], ["Ti", "1c", 0.5, 0.5, 0], ["Ti", "1d", 0.5, 0.5, 0.5], ["O", "2g", 0, 0, 0.2536], ["O", "2h", 0.5, 0.5, 0.2508], ["O", "4j", 0.2194, 0.2879, 0], ["O", "4k", 0.2347, 0.7345, 0.5]], "relaxed_in": "r²SCAN", "starting_structure": "a guess, made by putting other elements into another crystal's structure, and relaxing or resizing it with learned potentials"}, "values": {"filled_shells": {"Pt 5d": {"electrons_per_atom": 7.5, "centre_eV": -4.18, "lower_mark_eV": -6.6, "upper_mark_eV": -0.4}, "Ti 3d": {"electrons_per_atom": 2.0, "centre_eV": -3.88, "lower_mark_eV": -5.3, "upper_mark_eV": -2.0}, "O 2p": {"electrons_per_atom": 5.1, "centre_eV": -2.94, "lower_mark_eV": -5.3, "upper_mark_eV": -1.0}}, "shares_within_0.3_eV_of_the_valence_band_top_percent": {"O 2p": 59, "Pt 5d": 36, "Sr 4d": 2, "Ti 3d": 1, "the rest": 2}, "shares_within_0.3_eV_of_the_conduction_band_bottom_percent": {"Pt 5d": 38, "Ti 3d": 34, "O 2p": 15, "Sr 4d": 1, "the rest": 11}, "shares_of_the_highest_filled_state_percent": {"O 2p": 57, "Pt 5d": 38, "Sr 4d": 2, "Ti 3d": 2, "the rest": 2}, "shares_of_the_lowest_empty_state_percent": {"Pt 5d": 40, "Ti 3d": 36, "O 2p": 11, "Sr 4d": 1, "the rest": 12}}, "ground_state": {"method": "r²SCAN", "program": "our DFT code", "energy_above_hull_meV_per_atom": 0, "magnetic_order": "none"}, "notes_on_the_results": {"notes": ["The remaining notes are on the crystal's structure and ground state.", "The crystal's relaxation began in space group P-1 with 20 atoms in the primitive cell, and ended within 0.03 Å of the higher symmetry of space group P4/m."]}, "run_times": {"this_property": ["Our DFT code, r²SCAN single point with density of states, 2 runs (20 atoms, 100 k-points, 700-point k-mesh for the density of states): 55 to 58 s each on 16 vCPUs (AMD EPYC).", "Of these, the runs added for the analysis of the shells (methods run: r²SCAN) used 15 vCPU-minutes.", "Of these, the runs added for the analysis of the band edges (methods run: r²SCAN) used 15 vCPU-minutes.", "A calculation may also rest on runs that weren't added for it."]}}